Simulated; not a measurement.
{"series": "Selective deposition: HfCp₂Me₂ [bis(cyclopentadienyl)dimethylhafnium] on a layer of pyridine on each surface", "what_changes": "the surface", "about": "These values are gathered from the members' own records, and the series may have further members that aren't given here. A pair of members is compared in the methods that have both. The methods disagree on it if two put it in opposite orders, each by more than any stated margin, and it's otherwise too close to tell if one is within that margin. Signs are counted likewise. A percentage is null where the mean size is within the margin. Agreement between methods doesn't show that they're right.", "quantities": [{"quantity": "the whole precursor's adsorption energy on the full layer, in eV", "methods_and_checks": ["Plane-wave PAW DFT on slabs in the DFT code. Learned potentials proposed the structures, r²SCAN+rVV10 converged them, and any other method is a single point on those. Energies have no zero-point terms. Each member has the fastest of its searched reactions, by transition-state theory at 250 °C and 10 Pa, so the sort can change along the series. A product can fall back until its by-product leaves, or until a further step uses it up, which is assumed to take a second. An H atom that splits off an arriving molecule on a metal is assumed not to return. The layer is one packing in a small periodic cell, on an ideal slab, and a missing molecule repeats in every cell. A real layer has a range of gaps, and boundaries and dirt, and can spread aside to make room. A co-reactant can also change it, as by hydrolysing a silane's remaining ligands. So these numbers don't say whether a real film grows. No barrier in a layer has been checked against a measurement. Forty cases on layers were searched again, from another seed and with twice the effort. In r²SCAN+rVV10, 76 bound states moved by 0.06 eV on average (5% of the binding), and three were lower by 0.2 to 0.9 eV. 126 reactions' tops moved by 0.15 eV (13% of their mean distance from the gas's level): 12 were lower by 0.2 to 1.3 eV, and 14 higher by 0.2 to 1.0. So the fastest rate at 250 °C moved over a hundredfold on 17 of 75 faces. Both searches share their potentials and their rules for sites, and can miss the same path. These are calculated steps on ideal slabs, and no forecast of whether or where a film grows, even where the methods agree. A rule that we built on such steps called 22 of 50 published cases of selective deposition rightly (44%), where always saying “no selectivity” gets 25."], "members": [{"member": "bare W(110)", "r²SCAN+rVV10": -0.69, "rev-vdW-DF2": -0.58, "optB88-vdW": -0.82}]}, {"quantity": "the energy of the fastest reaction's top on the full layer, from the reactants, in eV", "methods_and_checks": ["Plane-wave PAW DFT on slabs in the DFT code. Learned potentials proposed the structures, r²SCAN+rVV10 converged them, and any other method is a single point on those. Energies have no zero-point terms. Each member has the fastest of its searched reactions, by transition-state theory at 250 °C and 10 Pa, so the sort can change along the series. A product can fall back until its by-product leaves, or until a further step uses it up, which is assumed to take a second. An H atom that splits off an arriving molecule on a metal is assumed not to return. The layer is one packing in a small periodic cell, on an ideal slab, and a missing molecule repeats in every cell. A real layer has a range of gaps, and boundaries and dirt, and can spread aside to make room. A co-reactant can also change it, as by hydrolysing a silane's remaining ligands. So these numbers don't say whether a real film grows. No barrier in a layer has been checked against a measurement. Forty cases on layers were searched again, from another seed and with twice the effort. In r²SCAN+rVV10, 76 bound states moved by 0.06 eV on average (5% of the binding), and three were lower by 0.2 to 0.9 eV. 126 reactions' tops moved by 0.15 eV (13% of their mean distance from the gas's level): 12 were lower by 0.2 to 1.3 eV, and 14 higher by 0.2 to 1.0. So the fastest rate at 250 °C moved over a hundredfold on 17 of 75 faces. Both searches share their potentials and their rules for sites, and can miss the same path. These are calculated steps on ideal slabs, and no forecast of whether or where a film grows, even where the methods agree. A rule that we built on such steps called 22 of 50 published cases of selective deposition rightly (44%), where always saying “no selectivity” gets 25."], "members": [{"member": "bare W(110)", "note": "HfCp₂Me₂ → Hf(C₅H₅)₂Me* + Me*.", "r²SCAN+rVV10": 2.73, "rev-vdW-DF2": 2.8, "optB88-vdW": 2.47}]}, {"quantity": "the whole precursor's adsorption energy on the layer with one molecule missing, in eV", "methods_and_checks": ["Plane-wave PAW DFT on slabs in the DFT code. Learned potentials proposed the structures, r²SCAN+rVV10 converged them, and any other method is a single point on those. Energies have no zero-point terms. Each member has the fastest of its searched reactions, by transition-state theory at 250 °C and 10 Pa, so the sort can change along the series. A product can fall back until its by-product leaves, or until a further step uses it up, which is assumed to take a second. An H atom that splits off an arriving molecule on a metal is assumed not to return. The layer is one packing in a small periodic cell, on an ideal slab, and a missing molecule repeats in every cell. A real layer has a range of gaps, and boundaries and dirt, and can spread aside to make room. A co-reactant can also change it, as by hydrolysing a silane's remaining ligands. So these numbers don't say whether a real film grows. No barrier in a layer has been checked against a measurement. Forty cases on layers were searched again, from another seed and with twice the effort. In r²SCAN+rVV10, 76 bound states moved by 0.06 eV on average (5% of the binding), and three were lower by 0.2 to 0.9 eV. 126 reactions' tops moved by 0.15 eV (13% of their mean distance from the gas's level): 12 were lower by 0.2 to 1.3 eV, and 14 higher by 0.2 to 1.0. So the fastest rate at 250 °C moved over a hundredfold on 17 of 75 faces. Both searches share their potentials and their rules for sites, and can miss the same path. These are calculated steps on ideal slabs, and no forecast of whether or where a film grows, even where the methods agree. A rule that we built on such steps called 22 of 50 published cases of selective deposition rightly (44%), where always saying “no selectivity” gets 25."], "members": [{"member": "bare W(110)", "r²SCAN+rVV10": -0.87, "rev-vdW-DF2": -0.76, "optB88-vdW": -1.04}]}, {"quantity": "the energy of the fastest reaction's top on the layer with one molecule missing, from the reactants, in eV", "methods_and_checks": ["Plane-wave PAW DFT on slabs in the DFT code. Learned potentials proposed the structures, r²SCAN+rVV10 converged them, and any other method is a single point on those. Energies have no zero-point terms. Each member has the fastest of its searched reactions, by transition-state theory at 250 °C and 10 Pa, so the sort can change along the series. A product can fall back until its by-product leaves, or until a further step uses it up, which is assumed to take a second. An H atom that splits off an arriving molecule on a metal is assumed not to return. The layer is one packing in a small periodic cell, on an ideal slab, and a missing molecule repeats in every cell. A real layer has a range of gaps, and boundaries and dirt, and can spread aside to make room. A co-reactant can also change it, as by hydrolysing a silane's remaining ligands. So these numbers don't say whether a real film grows. No barrier in a layer has been checked against a measurement. Forty cases on layers were searched again, from another seed and with twice the effort. In r²SCAN+rVV10, 76 bound states moved by 0.06 eV on average (5% of the binding), and three were lower by 0.2 to 0.9 eV. 126 reactions' tops moved by 0.15 eV (13% of their mean distance from the gas's level): 12 were lower by 0.2 to 1.3 eV, and 14 higher by 0.2 to 1.0. So the fastest rate at 250 °C moved over a hundredfold on 17 of 75 faces. Both searches share their potentials and their rules for sites, and can miss the same path. These are calculated steps on ideal slabs, and no forecast of whether or where a film grows, even where the methods agree. A rule that we built on such steps called 22 of 50 published cases of selective deposition rightly (44%), where always saying “no selectivity” gets 25."], "members": [{"member": "bare W(110)", "note": "[C₅H₄N]* + HfCp₂Me₂ → Me* + [C₅H₄N]Hf(C₅H₅)₂Me*, where the inhibitor's group is in square brackets. Its top is a constrained structure, and no saddle.", "r²SCAN+rVV10": 0.72, "rev-vdW-DF2": 0.95, "optB88-vdW": 0.72}]}]}